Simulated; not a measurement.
{"property": "structure and energy of a dislocation's core", "host": "BAs", "host_structure": "zinc-blende", "dislocation": "Lomer edge dislocation", "burgers_vector": "1/2⟨110⟩, 3.38 Å long", "line": "⟨110⟩", "glide_plane": "{001}", "form": "B core: another bonding, which relaxed from the start '6/8 ring', split or spread over 8 Å; As core: another bonding, which relaxed from the start '6/8 ring', split or spread over 7 Å (rings as seen along the line)", "series": "The Lomer edge dislocation by host and by form, and the dislocations of BAs.", "cell": "A periodic cell of 280 atoms, 6.8 Å long along the line, has two straight dislocations of opposite sign. Each lies 12 Å from the nearest other, and the cell was strained to cancel its mean stress, except along the line. The two cores are chemically unlike, and can carry opposite charges, which shifts each one's electrostatic potential.", "method": "Plane-wave PAW DFT, at 0 K, with no vibrations or spin–orbit coupling. Every run has a cutoff of 330 eV (the middle of its fade, and below the program's default for many elements), with the DFT code's larger frozen core for As, and Gaussian smearing of 0.01 eV. r²SCAN relaxed the structures, at its own lattice. The values in HSE06 and a dielectric-dependent r²SCAN hybrid (10.7% exact exchange, which is 1/ε∞ in r²SCAN) are single points on those. Each supercell's energy follows the DFT code's search for lower electronic states, magnetic ones included. Forces are under 0.005 eV/Å on a 1×1×2 k-mesh that is shifted by a quarter step. The final energies and bands are on Γ-centred meshes, of 1×1×6 in r²SCAN, and 1×1×4 in HSE06 and the dielectric-dependent r²SCAN hybrid.", "search": "Classical potentials, fitted to other crystals of this sort or to this one, relaxed 2848 starts from elasticity, some after heating. DFT relaxed 3 of their low or well-known forms. The learned potential PET-MAD then relaxed 320 random leaps from the lowest, and DFT relaxed 1 of its other forms. Any that then split widely, glided or reacted with its partner is left out, though it may be lower. Only neutral, stoichiometric cells of this period were tried.", "definition": "Energies are for each Å of one dislocation, as the mean of the two. The excess is over the same atoms in the perfect crystal, and depends on this cell. The core's energy is that less the array's anisotropic elastic energy, such that a lone dipole of width d along x has 2 E_core + 2 K ln(d/b). So it depends on the choice of b as the core's radius. The excess volume is the cell's over the crystal's for the same atoms, at the crystal's length along the line. It includes the change that would cancel the relaxation's leftover stress, by linear elasticity. Forms are compared by the core's energy, with r²SCAN's elastic energies in every method.", "known_errors": "This kind of calculation missed its check against measurements. Only 4 of 11 HSE06 level depths were within a factor of 1.5 (median error 61%), and those of partials in CdTe, ZnSe and GaN, which charge each other in these cells, were 680–850% too deep. r²SCAN matched 9 of 11 imaged forms, no better than guessing, missing AlN's edge and GaN's mixed core. Two spacings in CdTe were 1% and 11% too wide. Energies and bond lengths are unchecked. For the lowest forms of 12 partials and Lomer dislocations, a cell with 1.8 times the atoms changed the core's energy by 0.005 eV/Å (2%) on average, and the array's HSE06 gap by 0.05 eV (5%). Split and metallic cores can change several times as much. In 19 random cases, twice as many leaps from another seed found a lower form twice, by up to 0.015 eV/Å (4%), and once missed the first search's, by 0.07 eV/Å (12%). In 58 tests of r²SCAN, PBEsol and RPBE on small cells, these settings gave forces within 0.5% of those at 600 eV with the default cores.", "doubts": ["Some of these results are doubtful; see the notes after them."], "excess_energy_eV_per_ang": {"r²SCAN": 2.014, "HSE06": 2.096, "dielectric-dependent r²SCAN hybrid": 2.097}, "in_r²SCAN": {"prefactor_K_eV_per_ang": 0.94, "excess_volume_ang3_per_ang": 4.8, "crystal": {"lattice_ang": {"a": 4.785}, "stiffness_GPa": {"C11": 289, "C12": 66, "C44": 157}}}, "forms": {"energy_over_r²SCAN's_lowest_form_eV_per_ang": {"5/7 ring (rings as seen along the line)": {"r²SCAN": 0.0, "HSE06": 0.0, "dielectric-dependent r²SCAN hybrid": 0.0}, "first core: a bonding that a classical potential proposed, split or spread over 5 Å; second core: a bonding that a classical potential proposed, split or spread over 6 Å": {"r²SCAN": 0.286, "HSE06": 0.306, "dielectric-dependent r²SCAN hybrid": 0.307}}, "caution": "Some of these results are doubtful; see the notes after them.", "notes_on_the_results": {"caution": ["The forms' two cores ended from 17 to 22 Å apart along x. The elastic term makes up for that only roughly: one 60° core of Si differed by 0.06 eV/Å (18%) between 17 and 21 Å."]}}, "Kohn_Sham_levels": {"about": "In eV above the perfect crystal's valence edge, as the potential at the atoms farthest from the cores places it, and at the mesh's k-points. They include the shifts from the array's strain. Where has_gap is false, bands overlap or are partly filled. bands has up to four filled and four empty ones that reach into the gap (in a magnetic cell each is one spin's), each as its lowest and highest level, its filling, and at its end nearest mid-gap its shares within 2.3 bonds of the B core and the As core (where an even spread gives 0.11).", "r²SCAN": {"crystal's_gap": 1.4, "highest_filled_level": 0.02, "lowest_empty_level": 0.06, "has_gap": false, "sum_of_the_moments'_sizes_muB": 1.25}, "HSE06": {"crystal's_gap": 1.84, "highest_filled_level": 0.18, "lowest_empty_level": 0.37, "has_gap": true, "sum_of_the_moments'_sizes_muB": 1.26, "bands": [[-0.02, 0.18, 1.0, 0.0, 0.74], [0.37, 0.62, 0.0, 0.78, 0.02], [0.37, 0.65, 0.0, 0.78, 0.02], [0.64, 0.69, 0.0, 0.75, 0.03], [0.64, 0.71, 0.0, 0.75, 0.03]]}, "dielectric-dependent r²SCAN hybrid": {"crystal's_gap": 1.9, "highest_filled_level": 0.11, "lowest_empty_level": 0.43, "has_gap": true, "sum_of_the_moments'_sizes_muB": 1.27}}, "structure_in_r²SCAN": {"about": "z is along the line, and y normal to {001}. The atoms nearest to a core are given as element, x, y and z in Å from its middle, and Löwdin charge in e (less the cell's mean). Atoms count as bonded within 1.2 times the crystal's bond, and like ones that share no unlike neighbour within 1.22 times their covalent radii's sum and 1.4 bonds (1.5 if both lack a neighbour). A core is named after the element of most of its oddly bonded atoms.", "cell_ang": [[17.75, -16.86, -1.53], [16.41, 16.86, 1.68], [0.0, 0.0, 6.77]], "B core": {"period_ang": 6.77, "in_6.77_ang_of_line": {"rings_of_3_4_5_or_7_atoms": {"5": 4, "7": 6}, "atoms_without_their_four_usual_neighbours": {"As bonded to 1 As and 3 B": 2, "As bonded to 3 B": 1, "B bonded to 2 As and 1 B": 2, "B bonded to 3 As": 1, "B bonded to 3 As and 1 B": 2}}, "shortest_and_longest_bonds_ang": {"B–As": [1.93, 2.4], "B–B": [1.82, 1.83], "As–As": [2.5, 2.5]}, "least_and_greatest_bond_angle_deg": [87, 154], "least_and_greatest_Voronoi_volume_percent_over_the_crystal's": [-8.4, 26.7], "electron's_potential_energy_around_it_over_the_far_atoms'_eV": -0.13, "atoms": ["As -1.30 0.94 6.55 0.41", "B 2.02 0.02 3.80 -0.42", "B 2.05 0.01 0.47 -0.40", "B 1.33 1.60 4.43 -0.27", "B 1.38 1.59 1.08 -0.26", "B -1.90 -0.98 3.33 -0.37", "As -2.11 0.94 3.21 0.53", "As 1.86 -1.41 5.38 0.42", "As 1.87 -1.44 1.99 0.44", "B -2.33 -0.72 6.69 -0.52", "As -1.86 -1.94 1.59 0.55", "As -1.88 -1.95 5.09 0.57", "B -1.89 1.97 1.46 -0.62", "B -1.92 2.01 4.91 -0.63", "B 0.10 -2.86 5.17 -0.49", "B 0.12 -2.87 1.73 -0.49", "As -0.19 2.97 1.49 0.59", "As -0.23 3.00 4.74 0.62"]}, "As core": {"period_ang": 6.77, "in_6.77_ang_of_line": {"rings_of_3_4_5_or_7_atoms": {"5": 6, "7": 6}, "atoms_without_their_four_usual_neighbours": {"As bonded to 1 As and 2 B": 2, "As bonded to 3 B": 4, "B bonded to 3 As and 1 B": 4}}, "shortest_and_longest_bonds_ang": {"B–As": [1.96, 2.21], "As–As": [2.54, 2.54], "B–B": [1.76, 1.76]}, "least_and_greatest_bond_angle_deg": [94, 123], "least_and_greatest_Voronoi_volume_percent_over_the_crystal's": [-11.9, 44.2], "electron's_potential_energy_around_it_over_the_far_atoms'_eV": 0.23, "atoms": ["As 1.15 0.75 5.12 0.45", "As 1.18 0.75 1.74 0.44", "B 1.15 1.89 3.43 -0.56", "B 1.15 1.89 0.04 -0.56", "As -1.51 -1.87 3.01 0.23", "As -1.52 -1.87 0.47 0.23", "B 2.23 -0.99 5.13 -0.53", "B 2.24 -0.99 1.75 -0.53", "As -2.52 0.53 5.11 0.28", "As 1.71 -2.07 0.06 0.65", "As 1.72 -2.07 3.44 0.65", "As -2.64 0.62 1.72 0.41", "B -2.44 1.80 3.44 -0.53", "B -2.45 1.80 0.01 -0.53", "As -0.65 3.05 3.42 0.55", "As -0.65 3.05 0.04 0.55", "B 0.03 -3.14 0.08 -0.61", "B 0.04 -3.14 3.41 -0.61"]}}, "notes_on_the_results": {"doubts": ["In r²SCAN this cell has little or no gap, so its energy and structure may depend on the few k-points along the line, and a hybrid's gap or moments there can be false.", "A core is split or spread over 8 Å, so its parts lie nearer to the other dislocation than its middle does, and its energy depends on this cell more than a compact one's.", "So whatever happens over about 5 Å from a core may owe more to the cell than to a lone dislocation."]}, "run_times": ["r²SCAN relaxations of a clean dipole's atoms and cell, in the DFT code, 4 runs (280 atoms): 650 to 2,802 s each on 8 vCPUs (AMD EPYC).", "r²SCAN band edges of a clean dipole, in the DFT code, 2 runs (280 atoms): 87 to 140 s each on 16 vCPUs (AMD EPYC).", "r²SCAN band edges of a clean dipole, in the DFT code (280 atoms): 37 s on one H200.", "r²SCAN single point of a clean dipole, with a search for lower electronic states, in the DFT code (280 atoms): 343 s on 16 vCPUs (AMD EPYC).", "HSE06 single point of a clean dipole, with a search for lower electronic states, in the DFT code (280 atoms): 30 s on one H200.", "dielectric-dependent r²SCAN hybrid single point of a clean dipole, with a search for lower electronic states, in the DFT code (280 atoms): 43 s on one H200.", "a search for other forms of the cores, with the learned potential PET-MAD, 2 runs (280 atoms): 460 to 522 s each on 16 vCPUs (AMD EPYC).", "r²SCAN single point of the perfect supercell, with a search for lower electronic states, in the DFT code (280 atoms): 100 s on 16 vCPUs (AMD EPYC).", "HSE06 single point of the perfect supercell, with a search for lower electronic states, in the DFT code (280 atoms): 22 s on one H200.", "dielectric-dependent r²SCAN hybrid single point of the perfect supercell, with a search for lower electronic states, in the DFT code (280 atoms): 28 s on one H200."]}